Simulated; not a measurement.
{"material": "P6₃/mmc WS₂(0001) on Fm-3m SrF₂(111)", "family": "junctions of semiconductors and insulators", "design": {"substrate": "SrF2", "film": "WS2", "fit": 1}, "method": "One abrupt interface between two stoichiometric slabs in vacuum, at 0 K, with the film strained to the substrate. Indices are on the axes of each space group's standard setting. Each crystal was relaxed beforehand in r²SCAN+rVV10 in VASP. The learned potential PET-MAD ranked its faces and endings, and with D3 chose the arrangement, and but for magnetic metals and some other magnets set the film's thinning and inner displacements and each slab's far face, which DFT holds as they are. r²SCAN+rVV10 in our DFT code (PAW, 480 eV, dipole correction) relaxed up to 6 Å on each side of the interface, and the same atoms of each slab alone, for up to three pairs of endings. The values are those of the pair with the highest work of separation less the cost of its two cuts, which is the potential's less what the bare slabs gain in DFT. Band edges are those of the unstrained bulk crystals in HSE06, plus any spin–orbit shift from r²SCAN in VASP, lined up by the atoms' potentials in each slab's middle, and followed to the interface along any field there.", "check_against_measurements": {"summary": "The valence offsets were compared with published measurements on 103 pairs, whatever face was measured, and the conduction offsets on 40, many of them derived from measured gaps. They were 0.91 and 0.93 eV off (root mean square). Half of the valence offsets were within 0.38 eV, but 19 missed by over 1 eV, and the worst by 3.9 eV. Sorted afterwards, those with a face that is said to be made neutral by a partly filled plane, or with a warning of a field, did no better than predicting no change, and those with a gap of over 6 eV were about 1.2 eV off. The work and the dipole are unchecked. About a fifth of the library was added after this comparison: most of its magnets, ordered alloys and semimetals, every crystal of over 24 atoms, and those with Pr, Nd or a noble gas.", "properties": {"valence offset": {"bar": "missed, with a mean error in a change of 0.92 eV, against a bar of 0.35 and 1.76 for predicting no change", "least_change_taken_as_resolved": "0.95 eV"}, "conduction offset": {"bar": "missed, with a mean error in a change of 0.70 eV, against a bar of 0.35 and 1.42 for predicting no change", "least_change_taken_as_resolved": "0.95 eV"}}}, "known_limit": "Our DFT code often warns that a k-mesh, which is shifted off Γ, lacks the crystal's symmetry. For 107 bulk crystals with that warning, the HSE06 gaps were within 0.1 eV of VASP's. Its effect on the slabs is untested.", "warnings": ["Nothing tests how far the two crystals would react in time, or whether this interface could be grown. Other faces, endings or oxygen contents can give very different values."], "substrate": {"formula": "SrF2", "space_group": "Fm-3m", "lattice_lengths_A": [5.774, 5.774, 5.774], "face": "(111)", "cells_in_the_ending": 1, "outer_planes_before_relaxing": "F, Sr at 0.8 Å, F at 1.7 Å", "on_the_relaxed_bare_face": "each element's outermost atom lies at a depth of 0.0 Å for F and 0.8 Å for Sr", "hse06_gap_eV": 9.07, "r2scan_rvv10_gap_without_spin_orbit_coupling_eV": 7.5, "spin_orbit_coupling_included": true, "bare_ionisation_energy_eV": 9.4, "bare_electron_affinity_eV": 0.33}, "film": {"formula": "WS2", "space_group": "P6_3/mmc", "lattice_lengths_A": [3.167, 3.167, 12.419], "face": "(0001)", "cells_in_the_ending": 1, "outer_planes_before_relaxing": "S, W at 1.6 Å", "on_the_relaxed_bare_face": "each element's outermost atom lies at a depth of 0.0 Å for S and 1.6 Å for W", "note": "The lattice lengths are the unstrained crystal's, and the bare levels the strained film's.", "hse06_gap_eV": 1.5, "r2scan_rvv10_gap_without_spin_orbit_coupling_eV": 1.11, "spin_orbit_coupling_included": true, "bare_ionisation_energy_eV": 5.31, "bare_electron_affinity_eV": 3.8}, "fit": "7 cells of WS₂(0001) on 4 of SrF₂(111), with [1-540] along [10-1], in 57.7 Å² and 156 atoms; the film is strained by −2.6% and −2.6% in the plane and +1.9% along its normal", "values": {"valence_offset_eV": 4.24, "conduction_offset_eV": -3.32, "work_of_separation_J_per_m2": 0.27, "shortest_distance_across_A": 2.89, "interface_dipole_eV": 0.15, "alignment": "straddling (type I), with the lower conduction edge in WS₂ and the higher valence edge in WS₂"}, "standard_errors": {}, "definitions": {"valence_offset_eV": "The film's valence edge less the substrate's.", "conduction_offset_eV": "The film's conduction edge less the substrate's.", "work_of_separation_J_per_m2": "The energy to part the interface into two relaxed slabs, with the film still strained.", "shortest_distance_across_A": "The shortest distance between an atom of the substrate and one of the film.", "interface_dipole_eV": "How far joining raises the film's levels against the substrate's, from where a common vacuum level puts them."}, "search": ["the learned potential PET-MAD, with D3's dispersion, relaxed 32 placings, and has a work of separation of 0.25 J/m² for this one", "SrF₂ ends, before relaxing and in one cell of its face, in F, Sr at 0.8 Å, F at 1.7 Å", "WS₂ ends, before relaxing and in one cell of its face, in S, W at 1.6 Å"], "other_endings": [], "bonding": "shortest distance across 2.89 Å (S–F, the film's atom first); contacts within 1.17 times their covalent radii and 0.7 Å of both atoms' shortest: none", "structure": {"cell_A": [[8.165, 0.0, 0.0], [-4.083, 7.072, 0.0], [0.0, 0.0, 56.0]], "symbols": "F Sr F F Sr F F Sr F F Sr F F Sr F F Sr F F Sr F F Sr F F Sr F F Sr F F Sr F F Sr F F Sr F F Sr F F Sr F F Sr F F Sr F F Sr F F Sr F F Sr F F Sr F F Sr F F Sr F F Sr F S W S S W S S W S S W S S W S S W S S W S S W S S W S S W S S W S S W S S W S S W S S W S S W S S W S S W S S W S S W S S W S S W S S W S S W S S W S S W S S W S S W S", "substrate_atoms": 72, "positions_from_the_learned_potential_A": [[0.0, 0.0, 6.51], [2.04, 1.18, 7.33], [0.0, 2.36, 8.16], [2.04, 1.18, 9.8], [-0.0, 2.36, 10.64], [0.0, 0.0, 11.48], [0.0, 2.36, 13.15], [0.0, 0.0, 13.98], [2.04, 1.18, 14.81], [0.0, 0.0, 16.48], [2.04, 1.18, 17.31], [0.0, 2.36, 18.15], [2.04, 1.18, 19.81], [-0.0, 2.36, 20.65], [8.16, 0.0, 21.48], [0.0, 2.37, 23.12], [8.16, 0.01, 23.96], [2.0, 1.15, 24.75], [-2.04, 3.54, 6.51], [0.0, 4.71, 7.33], [-2.04, 5.89, 8.16], [0.0, 4.72, 9.8], [-2.04, 5.89, 10.64], [-2.04, 3.54, 11.48], [-2.04, 5.89, 13.15], [-2.04, 3.54, 13.98], [-0.0, 4.71, 14.81], [-2.04, 3.54, 16.48], [0.0, 4.71, 17.31], [-2.04, 5.89, 18.15], [0.0, 4.71, 19.81], [-2.04, 5.89, 20.65], [6.12, 3.53, 21.48], [-2.03, 5.9, 23.11], [-2.03, 3.54, 23.96], [-0.01, 4.72, 24.75], [4.09, 0.0, 6.51], [6.13, 1.18, 7.33], [4.09, 2.36, 8.16], [6.13, 1.18, 9.8], [4.08, 2.36, 10.64], [4.08, -0.0, 11.48], [4.08, 2.36, 13.15], [4.08, -0.0, 13.98], [6.12, 1.18, 14.81], [4.08, -0.0, 16.48], [6.12, 1.18, 17.31], [4.08, 2.36, 18.15], [6.12, 1.18, 19.81], [4.08, 2.35, 20.66], [4.08, 0.0, 21.49], [4.07, 2.36, 23.14], [-0.01, 7.07, 23.99], [6.13, 1.19, 24.75], [2.05, 3.54, 6.51], [4.08, 4.71, 7.33], [2.05, 5.89, 8.16], [4.08, 4.72, 9.8], [2.04, 5.89, 10.64], [2.04, 3.54, 11.48], [2.04, 5.89, 13.15], [2.04, 3.54, 13.98], [4.08, 4.71, 14.81], [2.04, 3.54, 16.48], [4.08, 4.71, 17.31], [2.04, 5.89, 18.15], [4.08, 4.71, 19.81], [2.04, 5.89, 20.66], [2.04, 3.54, 21.49], [2.03, 5.9, 23.13], [2.04, 3.54, 23.98], [4.11, 4.74, 24.68], [1.96, 0.46, 49.49], [-1.54, 5.85, 47.9], [1.96, 0.46, 46.31], [-1.54, 5.86, 43.25], [1.96, 0.47, 41.66], [-1.54, 5.86, 40.07], [1.97, 0.46, 36.93], [-1.53, 5.85, 35.34], [1.97, 0.46, 33.75], [-1.52, 5.84, 30.68], [1.98, 0.45, 29.08], [-1.52, 5.84, 27.5], [-0.38, 2.48, 49.49], [0.2, 0.8, 47.9], [-0.38, 2.48, 46.31], [0.21, 0.8, 43.25], [-0.37, 2.49, 41.66], [0.21, 0.8, 40.07], [-0.37, 2.48, 36.93], [0.22, 0.8, 35.34], [-0.37, 2.48, 33.75], [0.23, 0.79, 30.68], [-0.36, 2.47, 29.08], [0.22, 0.78, 27.5], [3.12, 6.52, 49.49], [3.7, 4.84, 47.9], [3.12, 6.52, 46.31], [3.71, 4.84, 43.25], [3.13, 6.53, 41.66], [3.71, 4.85, 40.07], [3.13, 6.52, 36.93], [3.72, 4.84, 35.34], [3.13, 6.52, 33.75], [3.73, 4.83, 30.69], [3.14, 6.51, 29.1], [3.72, 4.83, 27.53], [5.46, 4.5, 49.49], [6.04, 2.82, 47.9], [5.46, 4.5, 46.31], [6.04, 2.82, 43.25], [5.46, 4.51, 41.66], [6.04, 2.82, 40.07], [5.47, 4.5, 36.93], [6.05, 2.82, 35.34], [5.47, 4.5, 33.75], [6.06, 2.81, 30.68], [5.48, 4.49, 29.1], [6.06, 2.82, 27.5], [4.87, 1.47, 49.49], [1.37, 6.86, 47.9], [4.87, 1.47, 46.31], [1.38, 6.87, 43.25], [4.88, 1.48, 41.66], [1.38, 6.87, 40.07], [4.88, 1.47, 36.93], [1.38, 6.86, 35.34], [4.88, 1.47, 33.75], [1.39, 6.85, 30.68], [4.9, 1.46, 29.09], [1.39, 6.84, 27.51], [0.21, 5.51, 49.49], [0.79, 3.83, 47.9], [0.21, 5.51, 46.31], [0.79, 3.83, 43.25], [0.21, 5.52, 41.66], [0.79, 3.83, 40.07], [0.22, 5.51, 36.93], [0.8, 3.83, 35.34], [0.22, 5.51, 33.75], [0.8, 3.81, 30.68], [0.23, 5.5, 29.09], [0.83, 3.81, 27.51], [2.54, 3.49, 49.49], [3.12, 1.81, 47.9], [2.54, 3.49, 46.31], [3.13, 1.81, 43.25], [2.54, 3.5, 41.66], [3.13, 1.81, 40.07], [2.55, 3.49, 36.93], [3.13, 1.81, 35.34], [2.55, 3.49, 33.75], [3.15, 1.78, 30.68], [2.56, 3.48, 29.11], [3.15, 1.8, 27.51]], "relaxed_positions_A": [[0.0, 0.0, 6.51], [2.04, 1.18, 7.33], [0.0, 2.36, 8.16], [2.04, 1.18, 9.8], [-0.0, 2.36, 10.64], [0.0, 0.0, 11.48], [0.0, 2.36, 13.15], [0.0, 0.0, 13.98], [2.04, 1.18, 14.81], [0.0, 0.0, 16.48], [2.04, 1.18, 17.31], [0.0, 2.36, 18.15], [2.04, 1.18, 19.81], [-0.0, 2.36, 20.63], [8.16, 0.0, 21.48], [0.0, 2.36, 23.11], [8.16, 0.0, 23.94], [2.02, 1.18, 24.75], [-2.04, 3.54, 6.51], [0.0, 4.71, 7.33], [-2.04, 5.89, 8.16], [0.0, 4.72, 9.8], [-2.04, 5.89, 10.64], [-2.04, 3.54, 11.48], [-2.04, 5.89, 13.15], [-2.04, 3.54, 13.98], [0.0, 4.71, 14.81], [-2.04, 3.54, 16.48], [0.0, 4.71, 17.31], [-2.04, 5.89, 18.15], [0.0, 4.71, 19.81], [-2.04, 5.89, 20.64], [6.12, 3.53, 21.48], [-2.03, 5.9, 23.11], [-2.04, 3.53, 23.94], [-0.01, 4.72, 24.74], [4.09, 0.0, 6.51], [6.13, 1.18, 7.33], [4.09, 2.36, 8.16], [6.13, 1.18, 9.8], [4.08, 2.36, 10.64], [4.08, 0.0, 11.48], [4.08, 2.36, 13.15], [4.08, 0.0, 13.98], [6.12, 1.18, 14.81], [4.08, 0.0, 16.48], [6.12, 1.18, 17.31], [4.08, 2.36, 18.15], [6.12, 1.18, 19.81], [4.08, 2.36, 20.64], [4.08, 0.0, 21.48], [4.08, 2.35, 23.12], [-0.0, 7.07, 23.96], [6.13, 1.18, 24.75], [2.05, 3.54, 6.51], [4.08, 4.71, 7.33], [2.05, 5.89, 8.16], [4.08, 4.72, 9.8], [2.04, 5.89, 10.64], [2.04, 3.54, 11.48], [2.04, 5.89, 13.15], [2.04, 3.54, 13.98], [4.08, 4.71, 14.81], [2.04, 3.54, 16.48], [4.08, 4.71, 17.31], [2.04, 5.89, 18.15], [4.08, 4.71, 19.81], [2.04, 5.89, 20.64], [2.04, 3.54, 21.48], [2.03, 5.9, 23.12], [2.03, 3.54, 23.94], [4.09, 4.71, 24.67], [1.97, 0.45, 49.56], [-1.53, 5.84, 47.98], [1.97, 0.45, 46.39], [-1.53, 5.85, 43.32], [1.97, 0.46, 41.74], [-1.53, 5.85, 40.15], [1.98, 0.45, 37.01], [-1.52, 5.84, 35.42], [1.98, 0.45, 33.83], [-1.52, 5.84, 30.69], [1.98, 0.45, 29.1], [-1.52, 5.84, 27.5], [-0.36, 2.47, 49.56], [0.22, 0.79, 47.98], [-0.36, 2.47, 46.39], [0.22, 0.8, 43.32], [-0.36, 2.48, 41.74], [0.22, 0.8, 40.15], [-0.35, 2.47, 37.01], [0.23, 0.79, 35.42], [-0.35, 2.47, 33.83], [0.23, 0.79, 30.69], [-0.36, 2.47, 29.1], [0.22, 0.78, 27.51], [3.14, 6.51, 49.56], [3.72, 4.83, 47.98], [3.13, 6.51, 46.39], [3.72, 4.84, 43.32], [3.14, 6.52, 41.74], [3.72, 4.84, 40.15], [3.14, 6.51, 37.01], [3.73, 4.83, 35.42], [3.15, 6.51, 33.83], [3.73, 4.83, 30.71], [3.14, 6.51, 29.11], [3.72, 4.83, 27.53], [5.47, 4.49, 49.56], [6.05, 2.81, 47.98], [5.47, 4.49, 46.39], [6.06, 2.82, 43.32], [5.47, 4.5, 41.74], [6.06, 2.82, 40.15], [5.48, 4.49, 37.01], [6.06, 2.81, 35.42], [5.48, 4.49, 33.83], [6.06, 2.81, 30.69], [5.47, 4.5, 29.11], [6.06, 2.82, 27.51], [4.89, 1.46, 49.56], [1.38, 6.85, 47.98], [4.88, 1.46, 46.39], [1.39, 6.86, 43.32], [4.89, 1.47, 41.74], [1.39, 6.86, 40.15], [4.89, 1.46, 37.01], [1.39, 6.85, 35.42], [4.89, 1.46, 33.83], [1.39, 6.85, 30.7], [4.89, 1.46, 29.1], [1.39, 6.84, 27.51], [0.22, 5.5, 49.56], [0.8, 3.82, 47.98], [0.22, 5.5, 46.39], [0.81, 3.83, 43.32], [0.22, 5.51, 41.74], [0.81, 3.83, 40.15], [0.23, 5.5, 37.01], [0.81, 3.82, 35.42], [0.23, 5.5, 33.83], [0.81, 3.82, 30.7], [0.23, 5.5, 29.1], [0.82, 3.81, 27.51], [2.55, 3.48, 49.56], [3.13, 1.8, 47.98], [2.55, 3.48, 46.39], [3.14, 1.81, 43.32], [2.56, 3.49, 41.74], [3.14, 1.81, 40.15], [2.56, 3.48, 37.01], [3.14, 1.8, 35.42], [2.56, 3.48, 33.83], [3.15, 1.79, 30.7], [2.56, 3.48, 29.12], [3.15, 1.8, 27.51]], "largest_force_eV_per_A": 0.073}, "run_times": ["structure search with the learned potential PET-MAD and D3 (156 atoms): 224 s on 16 vCPUs (Intel Xeon).", "r²SCAN+rVV10 potentials and edges of a bulk crystal in our DFT code, 2 runs (3 to 6 atoms): 7 to 8 s each on 16 vCPUs (AMD EPYC, Intel Xeon).", "HSE06 band edges of a bulk crystal in our DFT code, 2 runs (3 to 6 atoms): 9 to 10 s each on 16 vCPUs (AMD EPYC, Intel Xeon).", "r²SCAN+rVV10 relaxation of a slab in our DFT code, 3 runs (72 to 156 atoms): 24 to 169 s each on 16 vCPUs (AMD EPYC, Intel Xeon).", "r²SCAN+rVV10 single point of a slab in our DFT code, 3 runs (72 to 156 atoms): 36 to 289 s each on 16 vCPUs (AMD EPYC, Intel Xeon)."]}